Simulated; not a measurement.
{"property": "migration barrier, by several methods", "host": "RbCl", "host_structure": "rock-salt", "defect": "vacancy of Rb", "charge": -1, "unpaired_electrons": 0, "definition": "One hop of an atom of Rb into the fully charged vacancy, over the shortest distance between two sites of that element (in r²SCAN's perfect crystal, 4.68 Å), counted from the lower of its two ends. It had one elastic band, and no other path or form was sought, so it needn't be the barrier to long-range diffusion. That charge needn't be the stable one.", "in_every_method": "The structures are r²SCAN's, in fixed supercells on the host's r²SCAN lattice, and the other methods' values are at those. A method shares the doubts of those that it builds on. There is no zero-point, thermal or spin–orbit term, and the two functionals have no added dispersion term. The supercells have no spin polarisation. A charged cell has a uniform background, and no correction, which would nearly cancel in a barrier.", "check_against_measurements": "The measured barriers were in cubic halides, LiH, MgO and SrTiO₃, and all but one were under 1 eV, so they say little of other oxides, nitrides or higher charges, whose errors may be several times as large.", "methods": [{"method": "r²SCAN", "program": "dft", "how": "Plane-wave PAW DFT at 520 eV, in 216 sites. The structures were relaxed with Γ alone, and the value is from single points with one mean-value k-point.", "known_error": "It missed 18 measured barriers of vacancies in simple salts and oxides by 0.10 eV on average (at worst 0.34 too low).", "barrier_eV": 0.64, "energies_of_the_band's_images_as_relaxed_eV": [0.0, 0.12, 0.54, 0.64, 0.54, 0.12, 0.0]}, {"method": "HSE06", "program": "dft", "how": "r²SCAN's value, plus the change from r²SCAN to HSE06 in self-consistent single points, in 64 sites at 520 eV with one mean-value k-point.", "known_error": "It missed 18 measured barriers of vacancies in simple salts and oxides by 0.12 eV on average (at worst 0.38 too low).", "barrier_eV": 0.63}, {"method": "RPA+ on r²SCAN's orbitals", "program": "dft", "how": "r²SCAN's value, plus the change from r²SCAN to exact exchange with random-phase correlation and a local short-range correction, evaluated once on r²SCAN's orbitals. That is for the whole cell of 64 sites at 500 eV, without the cores' correlation, at the one k-point (½, ½, 0).", "known_error": "It missed 18 measured barriers of vacancies in simple salts and oxides by 0.09 eV on average (at worst 0.33 too low). Another k-point moved its change by up to 0.24 eV in a test with a small gap, and by 0.03 or less in four others.", "barrier_eV": 0.69, "each_run_with_its_scf": ["16.1 minutes on 32 vCPUs, with 18 GiB", "16.5 minutes on 32 vCPUs, with 18 GiB"]}, {"method": "RPA+ on HSE06's orbitals", "program": "dft", "how": "HSE06's value, plus the change from HSE06 to exact exchange with random-phase correlation and a local short-range correction, evaluated once on HSE06's orbitals. That is for the whole cell of 64 sites at 500 eV, without the cores' correlation, at the one k-point (½, ½, 0).", "known_error": "It missed 18 measured barriers of vacancies in simple salts and oxides by 0.09 eV on average (at worst 0.34 too low). Other k-points moved its change by up to 0.05 eV in five hops in Si and Ge.", "barrier_eV": 0.69, "each_run_with_its_scf": ["18.7 minutes on 32 vCPUs, with 23 GiB", "18.4 minutes on 32 vCPUs, with 23 GiB"]}, {"method": "CCSD(T) embedded in RPA+", "program": "dft", "how": "The value in RPA+ on HSE06's orbitals, plus the change when coupled cluster with singles, doubles and perturbative triples replaces it for 64 electrons on and around 1 Rb and 7 Cl, in the same cell and at the same k-point. It keeps about 8 to 11 virtual natural orbitals for each occupied one, with an MP2 correction for more. The rest of the crystal stays in RPA+.", "known_error": "It missed 18 measured barriers of vacancies in simple salts and oxides by 0.09 eV on average (at worst 0.34 too low). A larger region or more virtual orbitals moved it by up to 0.03 eV in five simple closed-shell hops.", "barrier_eV": 0.68, "each_run_with_its_scf_and_rpa": ["31.6 minutes on 60 vCPUs, with 54 GiB", "57.5 minutes on 60 vCPUs, with 54 GiB"]}], "warnings_in_those_runs": {"correlation_precision": "With these settings, the correlated method runs partly below double precision."}, "structures": {"about": "r²SCAN's places in the smaller cell, in Å, of the atoms near the change, at the minimum and then at the saddle, where like atoms are paired by nearness. A star marks CCSD(T)'s region.", "unit_cell_ang": [[6.62, 0.0, 0.0], [0.0, 6.62, 0.0], [0.0, 0.0, 6.62]], "supercell_ang": [[13.24, 0.0, 0.0], [0.0, 13.24, 0.0], [0.0, 0.0, 13.24]], "atoms": ["Rb* 0.00 0.00 0.00 → -1.59 0.50 1.59", "Cl* 0.22 -0.01 3.24 → 0.50 0.00 3.68", "Cl* -3.24 -0.01 -0.22 → -3.68 0.00 -0.51", "Cl* 0.08 -3.32 -0.08 → -0.06 -3.41 0.06", "Cl* 0.08 3.32 -0.08 → -0.13 3.27 0.13", "Cl* 0.08 -0.01 -3.38 → 0.01 -0.01 -3.32", "Cl* 3.38 0.00 -0.09 → 3.32 -0.01 -0.01", "Cl* -3.25 3.45 3.24 → -3.05 3.27 3.04"]}, "run_times": ["r²SCAN relaxation of the crystal, in the DFT code (8 atoms): 14 s on 16 vCPUs (AMD EPYC).", "r²SCAN relaxation, in the DFT code, 4 runs (63 to 215 atoms): 17 to 107 s each on 16 vCPUs (AMD EPYC).", "r²SCAN elastic band, in the DFT code, 2 runs (63 to 215 atoms): 52 to 235 s each on 32 vCPUs (AMD EPYC).", "r²SCAN single point, in the DFT code, 4 runs (63 to 215 atoms): 10 to 122 s each on 16 vCPUs (AMD EPYC).", "HSE06 single point, in the DFT code, 2 runs (63 atoms): 75 to 82 s each on 16 vCPUs (AMD EPYC).", "RPA+ single point on r²SCAN's orbitals, in the DFT code, 2 runs (63 atoms): 965 to 992 s each on 32 vCPUs (AMD EPYC).", "RPA+ single point on HSE06's orbitals, in the DFT code, 2 runs (63 atoms): 1,106 to 1,122 s each on 32 vCPUs (AMD EPYC).", "CCSD(T) within RPA+ single point on HSE06's orbitals, in the DFT code, 2 runs (63 atoms): 1,900 to 3,452 s each on 60 vCPUs (AMD EPYC, Intel Xeon)."]}